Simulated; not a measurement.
{"series": "Adsorption of water and the alcohols, ROH, on hydroxylated monoclinic HfO₂(-111), with 2.3 terminal OH, 2.3 bridging OH and 2.3 H₂O per nm²", "what_changes": "the group R", "about": "These values are gathered from the members' own records, and the series may have further members that aren't given here. A pair of members is compared in the methods that have both. The methods disagree on it if two put it in opposite orders, each by more than any stated margin, and it's otherwise too close to tell if one is within that margin. Signs are counted likewise. A percentage is null where the mean size is within the margin. Agreement between methods doesn't show that they're right.", "quantities": [{"quantity": "adsorption energy, in eV", "methods_and_checks": ["Plane-wave PAW DFT, with one adsorbate in a periodic slab's cell. A learned potential proposed the poses, r²SCAN+rVV10 relaxed the best, and the other functionals took its lowest structure, which they relaxed again on metals and left as it was elsewhere, so another form may be lower in them. Each value is for the lowest structure found in which the adsorbate stays whole, counted from the clean slab and the free adsorbate, and is negative for binding. A member that reacted in every start, or in effect in its lowest structure, is missing. Reactions weren't searched for and no barrier was calculated, so a member with no remark on a lower product may be only metastable too. Members can also differ in their cell, as each one's coverage shows, and unlike surfaces in their slab's thickness and in how fully they're ended."], "members": [{"member": "H2O", "note": "0.8 per nm²; O bonded to the surface's Hf at 2.28 Å, hydrogen-bonded; its class is unchecked against measurements", "r²SCAN+rVV10": -1.1, "rev-vdW-DF2": -0.92, "RPBE-D3": -0.77, "HSE06-D3": -1.01, "ωB97M-V": -1.03}, {"member": "MeOH", "note": "0.8 per nm²; O bonded to the surface's Hf at 2.31 Å; its class is unchecked against measurements", "r²SCAN+rVV10": -1.21, "rev-vdW-DF2": -1.04, "RPBE-D3": -0.9, "HSE06-D3": -1.12, "ωB97M-V": -1.19}, {"member": "EtOH", "note": "0.8 per nm²; O bonded to the surface's Hf at 2.30 Å; its class is unchecked against measurements", "r²SCAN+rVV10": -1.26, "rev-vdW-DF2": -1.08, "RPBE-D3": -0.96, "HSE06-D3": -1.19, "ωB97M-V": -1.25}, {"member": "iPrOH", "note": "0.8 per nm²; O bonded to the surface's Hf at 2.31 Å, hydrogen-bonded; its class is unchecked against measurements", "r²SCAN+rVV10": -1.3, "rev-vdW-DF2": -1.11, "RPBE-D3": -0.99, "HSE06-D3": -1.26, "ωB97M-V": -1.29}], "agreement": {"margin": 0.05, "all methods": {"on_each_member's_sign": {"agree": 4, "disagree": 0}, "on_each_pair's_order": {"agree": 4, "disagree": 0, "too_close_to_tell": 2}}, "rev-vdW-DF2 against r²SCAN+rVV10": {"on_each_member's_sign": {"agree": 4, "disagree": 0}, "on_each_pair's_order": {"agree": 4, "disagree": 0, "too_close_to_tell": 2}, "mean_difference": 0.18, "mean_absolute_difference_as_percent_of_the_mean_size": 14.8, "mean_absolute_difference_in_changes_between_members_as_percent_of_their_mean_size": 9.2}, "RPBE-D3 against r²SCAN+rVV10": {"on_each_member's_sign": {"agree": 4, "disagree": 0}, "on_each_pair's_order": {"agree": 4, "disagree": 0, "too_close_to_tell": 2}, "mean_difference": 0.312, "mean_absolute_difference_as_percent_of_the_mean_size": 25.7, "mean_absolute_difference_in_changes_between_members_as_percent_of_their_mean_size": 13.8}, "HSE06-D3 against r²SCAN+rVV10": {"on_each_member's_sign": {"agree": 4, "disagree": 0}, "on_each_pair's_order": {"agree": 4, "disagree": 0, "too_close_to_tell": 2}, "mean_difference": 0.0725, "mean_absolute_difference_as_percent_of_the_mean_size": 6.0, "mean_absolute_difference_in_changes_between_members_as_percent_of_their_mean_size": 26.2}, "ωB97M-V against r²SCAN+rVV10": {"on_each_member's_sign": {"agree": 4, "disagree": 0}, "on_each_pair's_order": {"agree": 4, "disagree": 0, "too_close_to_tell": 2}, "mean_difference": 0.0275, "mean_absolute_difference_as_percent_of_the_mean_size": 2.3, "mean_absolute_difference_in_changes_between_members_as_percent_of_their_mean_size": 29.2}}}]}